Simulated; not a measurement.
{"series": "Local modes of Mn_Ga–Si_Ga in wurtzite GaN, by charge", "what_changes": "the charge", "about": "These values are gathered from the members' own records, and the series may have further members that aren't given here. A pair of members is compared in the methods that have both. The methods disagree on it if two put it in opposite orders, each by more than any stated margin, and it's otherwise too close to tell if one is within that margin. Signs are counted likewise. A percentage is null where the mean size is within the margin. Agreement between methods doesn't show that they're right.", "quantities": [{"quantity": "the harmonic wavenumber of the highest local vibrational mode of the defect's light atoms and their neighbours, in cm⁻¹", "methods_and_checks": ["Plane-wave PAW DFT in VASP, by finite displacements, in cells of 64 to 224 sites. Each method relaxes the defect itself, on one fixed lattice. A mode counts as local only outside the host's phonon bands, so a defect with none may still vibrate faster than one whose mode lies in a gap between them. Another method's value is for the mode that is highest in r²SCAN, though it may not be that method's own highest. It's r²SCAN's value times their ratio, which may be from a smaller cell or fewer k-points. A small v is a vacancy. For modes of heavier atoms, r²SCAN passed a check against 45 measured lines in semiconductors, with none in an oxide. It found no mode for one. Its harmonic values of the rest were 2.0% off on average and 9% at worst, and its changes between defects in one host were 8% off, with the right sign in 269 of the 270 that were over 3%. HSE06 was about 2% off, and PBEsol and RPBE 3 to 4% too low."], "members": [{"member": "0", "note": "In r²SCAN it lies 12% above the host's phonon bands. The light atom with the largest share is Si (23%), which is nearest to N at 1.74 Å and N at 1.78 Å.", "r²SCAN": 828.0, "HSE06": 832.0, "PBEsol": 803.0, "RPBE": 822.0}, {"member": "+1", "note": "In r²SCAN it lies 8% above the host's phonon bands. The light atom with the largest share is Si (22%), which is nearest to N at 1.75 Å and N at 1.78 Å.", "r²SCAN": 804.0, "HSE06": 809.0, "PBEsol": 780.0, "RPBE": 800.0}], "agreement": {"margin": 10.0, "all methods": {"on_each_member's_sign": {"agree": 2, "disagree": 0}, "on_each_pair's_order": {"agree": 1, "disagree": 0}}, "HSE06 against r²SCAN": {"on_each_member's_sign": {"agree": 2, "disagree": 0}, "on_each_pair's_order": {"agree": 1, "disagree": 0}, "mean_difference": 4.5, "mean_absolute_difference_as_percent_of_the_mean_size": 0.6, "mean_absolute_difference_in_changes_between_members_as_percent_of_their_mean_size": 4.2}, "PBEsol against r²SCAN": {"on_each_member's_sign": {"agree": 2, "disagree": 0}, "on_each_pair's_order": {"agree": 1, "disagree": 0}, "mean_difference": -24.5, "mean_absolute_difference_as_percent_of_the_mean_size": 3.0, "mean_absolute_difference_in_changes_between_members_as_percent_of_their_mean_size": 4.2}, "RPBE against r²SCAN": {"on_each_member's_sign": {"agree": 2, "disagree": 0}, "on_each_pair's_order": {"agree": 1, "disagree": 0}, "mean_difference": -5.0, "mean_absolute_difference_as_percent_of_the_mean_size": 0.6, "mean_absolute_difference_in_changes_between_members_as_percent_of_their_mean_size": 8.3}}}]}